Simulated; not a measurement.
{"material": "Pm-3m ScAl₃(110) on Pmc2₁ AlInN₂(100) [wurtzite (11-20)]", "family": "metals on semiconductors and insulators", "design": {"substrate": "AlInN2", "film": "ScAl3", "fit": 1}, "method": "One abrupt interface between two stoichiometric slabs in vacuum, at 0 K, with the film strained to the substrate. Indices are on the axes of each space group's standard setting. Each crystal was relaxed beforehand in r²SCAN+rVV10 in VASP. The learned potential PET-MAD ranked its faces and endings, and with D3 chose the arrangement, and but for magnetic metals and some other magnets set the film's thinning and inner displacements and each slab's far face, which DFT holds as they are. r²SCAN+rVV10 in our DFT code (PAW, 480 eV, dipole correction) relaxed up to 6 Å on each side of the interface, and the same atoms of each slab alone, for up to three pairs of endings. The values are those of the pair with the highest work of separation less the cost of its two cuts, which is the potential's less what the bare slabs gain in DFT. Band edges are those of the unstrained bulk crystals in HSE06, plus any spin–orbit shift from r²SCAN in VASP, lined up by the atoms' potentials in each slab's middle, and followed to the interface along any field there.", "check_against_measurements": {"summary": "The barriers were compared with published measurements on 249 pairs, whatever face was measured and with a pair's two barriers related by its measured gap, and were 0.45 eV off for electrons and 0.53 for holes (root mean square), with the largest misses on wide gaps. Their differences between two substrates under one metal beat predicting none, though for electrons only narrowly without the gaps of over 5 eV, but those between two metals on one substrate didn't: they were 0.44 eV off against 0.38, though 70% of those measured at 0.2 eV or more had the right sign. The works were compared with those of 62 pairs, mostly from liquid drops on ceramics or glass and then raised by 28% (the median by which the solid metals' calculated surface energies exceed their liquids' measured surface tensions), and were 0.76 J/m² too high on average, most of all on nitrides, SiC and diamond, and their differences were worse than predicting none (1.04 against 0.54 J/m²). The dipole is unchecked. Where two metals' barriers were calculated to differ by 0.65 eV or more, the measured difference was typically a third of that, so a ranking of metals is the calculation's, and may not hold in real contacts. The 25 electron barriers that were calculated at 0.6 eV or less, with 1.5 eV or more for holes, were 0.5 eV too low on average. About a fifth of the library was added after this comparison: most of its magnets, ordered alloys and semimetals, every crystal of over 24 atoms, and those with Pr, Nd or a noble gas. Eleven electron barriers with those metals, seven of them Cr's, were then 0.77 eV off, or 0.43 without Cr on BN, which was 2.2 eV too low. Three more were stopped unfinished.", "properties": {"electron barrier": {"bar": "missed, with an error in a change of substrate of 0.63 eV, against a bar of 0.40 and 1.31 for predicting no change", "least_change_taken_as_resolved": "0.65 eV"}, "hole barrier": {"bar": "missed, with an error in a change of substrate of 0.80 eV, against a bar of 0.40 and 1.71 for predicting no change", "least_change_taken_as_resolved": "0.8 eV"}}, "failed": {"a barrier's change between two metals on one substrate": "an error of 0.44 eV, against a bar of 0.40 and 0.38 for predicting no change", "work of separation": "an error in a change of 1.04 J/m², against a bar of 0.45 and 0.54 for predicting no change"}}, "known_limit": "Against measurements of liquid metals on crystals with a gap, this method's works of separation did worse than predicting no change. They are those of ideal, clean faces, and can be many times the measured ones, above all on diamond, SiC and nitrides.", "warnings": ["Under this face, AlInN₂'s ordered cell has planes with unlike shares of In and Al, where a random alloy's are alike. So its bare levels and the values belong to this ordering and ending, and needn't be the alloy's.", "AlInN₂ is a small ordered cell, which stands for a crystal whose mixed atoms are usually disordered. Its gap and band edges may differ from a random one's by a few tenths of an eV.", "Nothing tests how far the two crystals would react in time, or whether this interface could be grown. Other faces, endings or oxygen contents can give very different values."], "caution": "Some of these results are doubtful; see the notes after them.", "substrate": {"formula": "AlInN2", "space_group": "Pmc2_1", "lattice_lengths_A": [3.288, 5.762, 5.368], "face": "(100)", "cells_in_the_ending": 1, "outer_planes_before_relaxing": "In₂N₂, Al₂N₂ at 1.6 Å", "on_the_relaxed_bare_face": "each element's outermost atom lies at a depth of 0.0 Å for N, 0.0 Å for In and 1.6 Å for Al", "hse06_gap_eV": 2.51, "r2scan_rvv10_gap_without_spin_orbit_coupling_eV": 1.75, "spin_orbit_coupling_included": true, "bare_ionisation_energy_eV": 5.72, "bare_electron_affinity_eV": 3.2}, "film": {"formula": "ScAl3", "space_group": "Pm-3m", "lattice_lengths_A": [4.079, 4.079, 4.079], "face": "(110)", "cells_in_the_ending": 1, "outer_planes_before_relaxing": "Al₂, ScAl at 1.4 Å, Al₂ at 2.9 Å", "on_the_relaxed_bare_face": "each element's outermost atom lies at a depth of 0.0 Å for Al and 1.4 Å for Sc", "note": "The lattice lengths are the unstrained crystal's, and the bare levels the strained film's.", "bare_work_function_eV": 4.11}, "fit": "4 cells of ScAl₃(110) on 3 of AlInN₂(100), with [1-10] along [010], in 92.8 Å² and 208 atoms; the film is strained by −0.1% and −1.3% in the plane and +0.7% along its normal", "values": {"electron_barrier_eV": 0.53, "hole_barrier_eV": 1.98, "work_of_separation_J_per_m2": 2.52, "shortest_distance_across_A": 1.81, "interface_dipole_eV": 0.38}, "standard_errors": {"work_of_separation_J_per_m2": 0.05, "electron_barrier_eV": 0.09, "hole_barrier_eV": 0.09, "interface_dipole_eV": 0.38, "shortest_distance_across_A": 0.01}, "definitions": {"electron_barrier_eV": "The substrate's conduction edge less the Fermi level.", "hole_barrier_eV": "The Fermi level less the substrate's valence edge.", "work_of_separation_J_per_m2": "The energy to part the interface into two relaxed slabs, with the film still strained.", "shortest_distance_across_A": "The shortest distance between an atom of the substrate and one of the film.", "interface_dipole_eV": "How far joining raises the film's levels against the substrate's, from where a common vacuum level puts them.", "standard_errors": "Rough allowances for tied endings, a field in a slab, charge in r²SCAN's bands or a semimetal's gap on the k-mesh. They aren't statistical, and leave out the method's own error."}, "search": ["the learned potential PET-MAD, with D3's dispersion, relaxed 32 placings of 4 pairs of endings, and has a work of separation of 2.46 J/m² for this one", "AlInN₂ ends, before relaxing and in one cell of its face, in In₂N₂, Al₂N₂ at 1.6 Å", "ScAl₃ ends, before relaxing and in one cell of its face, in Al₂, ScAl at 1.4 Å, Al₂ at 2.9 Å", "AlInN₂'s indices are on its ordered cell's axes, and its (100) is the (11-20) face of its parent wurtzite"], "other_endings": ["in the same DFT with ScAl₃ ending in ScAl, Al₂ at 1.4 Å, ScAl at 2.9 Å, which ranks 0.10 J/m² behind: electron barrier 0.71 eV, hole barrier 1.80 eV, dipole −0.37 eV and work of separation 2.42 J/m², with a bare work function of 3.54 eV for ScAl₃ and Al–N nearest across (its joined cell's furthest atom, of Al, moved 1.81 Å; less sure, for a rearranged joined cell)", "in the same DFT with AlInN₂ ending in Al₂N₂, In₂N₂ at 1.6 Å and ScAl₃ ending in ScAl, Al₂ at 1.4 Å, ScAl at 2.9 Å, which ranks 0.80 J/m² behind: electron barrier −0.12 eV, hole barrier 2.64 eV, dipole −0.62 eV and work of separation 1.71 J/m², with a bare ionisation energy of 6.79 eV for AlInN₂, a bare work function of 3.54 eV for ScAl₃ and Al–N nearest across (its joined cell's furthest atom, of Al, moved 1.14 Å; less sure, for charge in r²SCAN's own bands and a negative barrier)", "another pair of endings ties with the first, in this ranking or in the potential's alone, so its values could have come first"], "bonding": "shortest distance across 1.81 Å (Al–N, the film's atom first); contacts within 1.17 times their covalent radii and 0.7 Å of both atoms' shortest: Al–N 6.5 per nm² at 1.81–1.89 Å, Al–In 2.2 per nm² at 2.57 Å", "structure": {"cell_A": [[0.0, 5.762, 0.0], [-16.105, 0.0, 0.0], [0.0, 0.0, 44.8]], "symbols": "Al Al N N In In N N Al Al N N In In N N Al Al N N In In N N Al Al N N In In N N Al Al N N In In N N Al Al N N In In N N Al Al N N In In N N Al Al N N In In N N Al Al N N In In N N Al Al N N In In N N Al Al N N In In N N Al Al N N In In N N Al Al N N In In N N Al Al N N In In N N Al Al N N In In N N Al Al N N In In N N Al Al N N In In N N Al Al N N In In N N Sc Al Al Al Sc Al Al Al Sc Al Al Al Sc Al Al Al Sc Al Al Al Sc Al Al Al Sc Al Al Al Sc Al Al Al Sc Al Al Al Sc Al Al Al Sc Al Al Al Sc Al Al Al Sc Al Al Al Sc Al Al Al Sc Al Al Al Sc Al Al Al", "substrate_atoms": 144, "positions_from_the_learned_potential_A": [[-7.98, 3.59, 7.51], [-10.66, 2.18, 7.51], [-6.23, 3.67, 7.2], [-8.91, 2.1, 7.2], [-10.76, 4.79, 8.78], [-8.08, 0.98, 8.78], [-8.59, 4.67, 8.91], [-5.9, 1.09, 8.9], [-8.04, 3.79, 10.54], [-10.72, 1.97, 10.54], [-6.15, 3.68, 10.49], [-8.83, 2.08, 10.49], [-10.73, 4.75, 12.15], [-8.05, 1.01, 12.15], [-8.55, 4.67, 12.15], [-5.87, 1.09, 12.15], [-8.04, 3.81, 13.8], [-10.73, 1.96, 13.8], [-6.16, 3.65, 13.8], [-8.85, 2.11, 13.8], [-10.73, 4.75, 15.44], [-8.05, 1.01, 15.44], [-8.55, 4.67, 15.44], [-5.87, 1.09, 15.44], [-8.04, 3.81, 17.09], [-10.73, 1.96, 17.09], [-6.16, 3.65, 17.09], [-8.85, 2.11, 17.09], [-10.73, 4.75, 18.73], [-8.05, 1.01, 18.73], [-8.55, 4.67, 18.73], [-5.87, 1.09, 18.73], [-8.04, 3.81, 20.37], [-10.73, 1.96, 20.37], [-6.16, 3.65, 20.37], [-8.85, 2.11, 20.37], [-10.75, 4.75, 22.03], [-8.05, 0.98, 21.98], [-8.56, 4.66, 22.03], [-5.88, 1.07, 21.98], [-8.07, 3.77, 23.65], [-10.77, 1.91, 23.58], [-6.19, 3.6, 23.71], [-8.89, 2.07, 23.62], [-10.81, 4.6, 25.52], [-8.11, 0.99, 25.24], [-8.59, 4.62, 25.28], [-5.9, 0.93, 25.12], [-2.61, 3.59, 7.51], [-5.29, 2.18, 7.51], [-0.86, 3.67, 7.2], [-3.54, 2.1, 7.2], [-5.39, 4.79, 8.78], [-2.71, 0.98, 8.78], [-3.22, 4.67, 8.91], [-0.54, 1.09, 8.9], [-2.67, 3.79, 10.54], [-5.35, 1.97, 10.54], [-0.78, 3.68, 10.49], [-3.47, 2.08, 10.49], [-5.36, 4.75, 12.15], [-2.68, 1.01, 12.15], [-3.18, 4.67, 12.15], [-0.5, 1.09, 12.15], [-2.67, 3.81, 13.8], [-5.36, 1.96, 13.8], [-0.8, 3.65, 13.8], [-3.48, 2.11, 13.8], [-5.36, 4.75, 15.44], [-2.68, 1.01, 15.44], [-3.18, 4.67, 15.44], [-0.5, 1.09, 15.44], [-2.67, 3.81, 17.09], [-5.36, 1.96, 17.09], [-0.8, 3.65, 17.09], [-3.48, 2.11, 17.09], [-5.36, 4.75, 18.73], [-2.68, 1.01, 18.73], [-3.18, 4.67, 18.73], [-0.5, 1.09, 18.73], [-2.67, 3.81, 20.37], [-5.36, 1.96, 20.37], [-0.8, 3.65, 20.37], [-3.48, 2.11, 20.37], [-5.39, 4.74, 22.05], [-2.69, 1.01, 22.03], [-3.22, 4.69, 21.98], [-0.51, 1.1, 22.02], [-2.72, 3.85, 23.58], [-5.35, 1.91, 23.59], [-0.83, 3.69, 23.62], [-3.48, 2.13, 23.7], [-5.54, 4.58, 25.51], [-2.76, 1.17, 25.52], [-3.28, 4.82, 25.12], [-0.54, 1.14, 25.28], [-13.35, 3.59, 7.51], [-16.03, 2.18, 7.51], [-11.6, 3.67, 7.2], [-14.28, 2.1, 7.2], [-0.03, 4.79, 8.78], [-13.45, 0.98, 8.78], [-13.96, 4.67, 8.91], [-11.27, 1.09, 8.9], [-13.4, 3.79, 10.54], [-16.09, 1.97, 10.54], [-11.52, 3.68, 10.49], [-14.2, 2.08, 10.49], [-16.1, 4.75, 12.15], [-13.42, 1.01, 12.15], [-13.92, 4.67, 12.15], [-11.24, 1.09, 12.15], [-13.41, 3.81, 13.8], [-16.09, 1.96, 13.8], [-11.53, 3.65, 13.8], [-14.22, 2.11, 13.8], [-16.1, 4.75, 15.44], [-13.42, 1.01, 15.44], [-13.92, 4.67, 15.44], [-11.24, 1.09, 15.44], [-13.41, 3.81, 17.09], [-16.09, 1.96, 17.09], [-11.53, 3.65, 17.09], [-14.22, 2.11, 17.09], [-16.1, 4.75, 18.73], [-13.42, 1.01, 18.73], [-13.92, 4.67, 18.73], [-11.24, 1.09, 18.73], [-13.41, 3.81, 20.37], [-16.09, 1.96, 20.37], [-11.53, 3.65, 20.37], [-14.22, 2.11, 20.37], [-16.1, 4.78, 21.98], [-13.45, 1.02, 22.05], [-13.93, 4.69, 21.98], [-11.27, 1.07, 21.98], [-13.4, 3.84, 23.59], [-0.02, 1.99, 23.65], [-11.53, 3.63, 23.7], [-14.24, 2.15, 23.71], [-0.06, 4.77, 25.24], [-13.6, 1.18, 25.52], [-13.95, 4.83, 25.12], [-11.34, 0.94, 25.12], [-6.35, 5.76, 37.6], [-6.35, 2.87, 37.57], [-8.36, 1.44, 36.17], [-8.36, 4.3, 36.17], [-6.35, 2.87, 34.62], [-6.35, 5.75, 34.69], [-8.36, 4.32, 33.23], [-8.36, 1.42, 33.23], [-6.34, 0.01, 31.76], [-6.35, 2.9, 31.77], [-8.36, 1.54, 30.34], [-8.36, 4.43, 30.33], [-6.29, 3.12, 28.89], [-6.39, 0.2, 28.77], [-8.33, 4.47, 27.16], [-8.39, 1.73, 27.7], [-10.37, 5.76, 37.6], [-10.37, 2.87, 37.57], [-12.39, 1.44, 36.17], [-12.38, 4.3, 36.17], [-10.37, 2.87, 34.62], [-10.37, 5.75, 34.69], [-12.38, 4.32, 33.23], [-12.39, 1.42, 33.23], [-10.38, 0.01, 31.77], [-10.38, 2.9, 31.78], [-12.34, 1.41, 30.31], [-12.44, 4.33, 30.32], [-10.44, 3.11, 28.92], [-10.33, 0.18, 28.8], [-13.49, 3.99, 26.69], [-11.09, 1.83, 26.69], [-14.4, 5.76, 37.6], [-14.4, 2.87, 37.57], [-0.31, 1.44, 36.17], [-0.31, 4.3, 36.17], [-14.4, 2.87, 34.62], [-14.4, 5.75, 34.69], [-0.31, 4.32, 33.23], [-0.31, 1.42, 33.23], [-14.4, 5.73, 31.76], [-14.4, 2.84, 31.77], [-0.31, 1.32, 30.32], [-0.31, 4.2, 30.34], [-14.34, 2.63, 28.88], [-14.44, 5.55, 28.78], [-0.34, 4.01, 27.7], [-0.28, 1.27, 27.16], [-2.32, 5.76, 37.6], [-2.32, 2.87, 37.57], [-4.33, 1.44, 36.17], [-4.33, 4.3, 36.17], [-2.32, 2.87, 34.62], [-2.32, 5.75, 34.69], [-4.33, 4.32, 33.23], [-4.33, 1.42, 33.23], [-2.32, 5.73, 31.77], [-2.33, 2.84, 31.78], [-4.39, 1.41, 30.32], [-4.28, 4.33, 30.31], [-2.39, 2.64, 28.91], [-2.28, 5.57, 28.81], [-3.02, 3.94, 26.69], [-5.43, 1.77, 26.69]], "relaxed_positions_A": [[-7.98, 3.59, 7.51], [-10.66, 2.18, 7.51], [-6.23, 3.67, 7.2], [-8.91, 2.1, 7.2], [-10.76, 4.79, 8.78], [-8.08, 0.98, 8.78], [-8.59, 4.67, 8.91], [-5.9, 1.09, 8.9], [-8.04, 3.79, 10.54], [-10.72, 1.97, 10.54], [-6.15, 3.68, 10.49], [-8.83, 2.08, 10.49], [-10.73, 4.75, 12.15], [-8.05, 1.01, 12.15], [-8.55, 4.67, 12.15], [-5.87, 1.09, 12.15], [-8.04, 3.81, 13.8], [-10.73, 1.96, 13.8], [-6.16, 3.65, 13.8], [-8.85, 2.11, 13.8], [-10.73, 4.75, 15.44], [-8.05, 1.01, 15.44], [-8.55, 4.67, 15.44], [-5.87, 1.09, 15.44], [-8.04, 3.81, 17.09], [-10.73, 1.96, 17.09], [-6.16, 3.65, 17.09], [-8.85, 2.11, 17.09], [-10.73, 4.75, 18.73], [-8.05, 1.01, 18.73], [-8.55, 4.67, 18.73], [-5.87, 1.09, 18.73], [-8.04, 3.81, 20.37], [-10.73, 1.96, 20.37], [-6.16, 3.65, 20.37], [-8.85, 2.11, 20.37], [-10.75, 4.73, 22.06], [-8.05, 0.98, 21.99], [-8.56, 4.65, 22.02], [-5.87, 1.07, 21.98], [-8.07, 3.75, 23.65], [-10.77, 1.9, 23.59], [-6.19, 3.6, 23.71], [-8.9, 2.06, 23.62], [-10.82, 4.57, 25.54], [-8.12, 0.97, 25.24], [-8.6, 4.61, 25.25], [-5.89, 0.93, 25.12], [-2.61, 3.59, 7.51], [-5.29, 2.18, 7.51], [-0.86, 3.67, 7.2], [-3.54, 2.1, 7.2], [-5.39, 4.79, 8.78], [-2.71, 0.98, 8.78], [-3.22, 4.67, 8.91], [-0.54, 1.09, 8.9], [-2.67, 3.79, 10.54], [-5.35, 1.97, 10.54], [-0.78, 3.68, 10.49], [-3.47, 2.08, 10.49], [-5.36, 4.75, 12.15], [-2.68, 1.01, 12.15], [-3.18, 4.67, 12.15], [-0.5, 1.09, 12.15], [-2.67, 3.81, 13.8], [-5.36, 1.96, 13.8], [-0.8, 3.65, 13.8], [-3.48, 2.11, 13.8], [-5.36, 4.75, 15.44], [-2.68, 1.01, 15.44], [-3.18, 4.67, 15.44], [-0.5, 1.09, 15.44], [-2.67, 3.81, 17.09], [-5.36, 1.96, 17.09], [-0.8, 3.65, 17.09], [-3.48, 2.11, 17.09], [-5.36, 4.75, 18.73], [-2.68, 1.01, 18.73], [-3.18, 4.67, 18.73], [-0.5, 1.09, 18.73], [-2.67, 3.81, 20.37], [-5.36, 1.96, 20.37], [-0.8, 3.65, 20.37], [-3.48, 2.11, 20.37], [-5.39, 4.73, 22.07], [-2.69, 1.03, 22.05], [-3.22, 4.69, 21.97], [-0.51, 1.11, 22.02], [-2.72, 3.86, 23.59], [-5.35, 1.91, 23.6], [-0.84, 3.7, 23.62], [-3.48, 2.14, 23.71], [-5.53, 4.57, 25.54], [-2.77, 1.19, 25.54], [-3.3, 4.83, 25.14], [-0.55, 1.15, 25.25], [-13.35, 3.59, 7.51], [-16.03, 2.18, 7.51], [-11.6, 3.67, 7.2], [-14.28, 2.1, 7.2], [-0.03, 4.79, 8.78], [-13.45, 0.98, 8.78], [-13.96, 4.67, 8.91], [-11.27, 1.09, 8.9], [-13.4, 3.79, 10.54], [-16.09, 1.97, 10.54], [-11.52, 3.68, 10.49], [-14.2, 2.08, 10.49], [-16.1, 4.75, 12.15], [-13.42, 1.01, 12.15], [-13.92, 4.67, 12.15], [-11.24, 1.09, 12.15], [-13.41, 3.81, 13.8], [-16.09, 1.96, 13.8], [-11.53, 3.65, 13.8], [-14.22, 2.11, 13.8], [-16.1, 4.75, 15.44], [-13.42, 1.01, 15.44], [-13.92, 4.67, 15.44], [-11.24, 1.09, 15.44], [-13.41, 3.81, 17.09], [-16.09, 1.96, 17.09], [-11.53, 3.65, 17.09], [-14.22, 2.11, 17.09], [-16.1, 4.75, 18.73], [-13.42, 1.01, 18.73], [-13.92, 4.67, 18.73], [-11.24, 1.09, 18.73], [-13.41, 3.81, 20.37], [-16.09, 1.96, 20.37], [-11.53, 3.65, 20.37], [-14.22, 2.11, 20.37], [-16.1, 4.78, 21.99], [-13.45, 1.03, 22.07], [-13.93, 4.69, 21.98], [-11.27, 1.07, 21.97], [-13.4, 3.85, 23.6], [-0.02, 2.0, 23.65], [-11.54, 3.62, 23.71], [-14.24, 2.16, 23.71], [-0.07, 4.79, 25.24], [-13.58, 1.19, 25.54], [-13.94, 4.83, 25.12], [-11.35, 0.93, 25.14], [-6.36, 5.76, 37.64], [-6.36, 2.88, 37.6], [-8.37, 1.45, 36.21], [-8.37, 4.31, 36.21], [-6.36, 2.88, 34.65], [-6.36, 5.76, 34.73], [-8.37, 4.33, 33.27], [-8.37, 1.43, 33.27], [-6.36, 0.03, 31.79], [-6.35, 2.92, 31.8], [-8.37, 1.54, 30.37], [-8.37, 4.45, 30.34], [-6.32, 3.12, 28.91], [-6.37, 0.19, 28.82], [-8.31, 4.43, 27.11], [-8.38, 1.7, 27.7], [-10.39, 5.76, 37.64], [-10.38, 2.88, 37.6], [-12.4, 1.45, 36.21], [-12.4, 4.31, 36.21], [-10.38, 2.88, 34.65], [-10.38, 5.76, 34.73], [-12.4, 4.33, 33.27], [-12.4, 1.43, 33.27], [-10.38, 0.02, 31.79], [-10.39, 2.91, 31.81], [-12.36, 1.43, 30.34], [-12.44, 4.32, 30.36], [-10.43, 3.12, 28.92], [-10.37, 0.18, 28.85], [-13.59, 3.95, 26.69], [-10.93, 1.8, 26.67], [-14.41, 5.76, 37.64], [-14.41, 2.88, 37.6], [-0.32, 1.45, 36.21], [-0.32, 4.31, 36.21], [-14.41, 2.88, 34.65], [-14.41, 5.76, 34.73], [-0.32, 4.33, 33.27], [-0.32, 1.43, 33.27], [-14.41, 5.73, 31.79], [-14.4, 2.84, 31.8], [-0.32, 1.31, 30.34], [-0.32, 4.21, 30.37], [-14.37, 2.64, 28.91], [-14.42, 5.57, 28.82], [-0.32, 4.06, 27.7], [-0.26, 1.32, 27.11], [-2.33, 5.76, 37.64], [-2.33, 2.88, 37.6], [-4.34, 1.45, 36.21], [-4.34, 4.31, 36.21], [-2.33, 2.88, 34.65], [-2.33, 5.76, 34.73], [-4.34, 4.33, 33.27], [-4.34, 1.43, 33.27], [-2.33, 5.73, 31.79], [-2.34, 2.84, 31.81], [-4.38, 1.43, 30.36], [-4.31, 4.33, 30.34], [-2.38, 2.63, 28.92], [-2.31, 5.57, 28.85], [-2.88, 3.96, 26.67], [-5.54, 1.81, 26.69]], "largest_force_eV_per_A": 0.03}, "notes_on_the_results": {"warnings": ["The joined cell has rearranged, moving an atom of Al in ScAl₃ by 1.7 Å, and another search could end elsewhere."]}, "run_times": ["structure search with the learned potential PET-MAD and D3 (208 atoms): 583 s on 16 vCPUs (AMD EPYC).", "r²SCAN+rVV10 potentials and edges of a bulk crystal in our DFT code (8 atoms): 5 s on 16 vCPUs (AMD EPYC).", "HSE06 band edges of a bulk crystal in our DFT code (8 atoms): 9 s on 16 vCPUs (AMD EPYC).", "r²SCAN+rVV10 relaxation of a slab in our DFT code, 7 runs (64 to 208 atoms): 41 to 1,290 s each on 16 vCPUs (AMD EPYC, Intel Xeon).", "r²SCAN+rVV10 single point of a slab in our DFT code, 7 runs (64 to 208 atoms): 29 to 550 s each on 16 vCPUs (AMD EPYC, Intel Xeon)."]}